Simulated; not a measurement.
{"material": "P-3m1 Ta₂C(01-11) on F-43m InAs(110)", "family": "metals on semiconductors and insulators", "design": {"substrate": "InAs", "film": "Ta2C", "fit": 1}, "method": "One abrupt interface between two stoichiometric slabs in vacuum, at 0 K, with the film strained to the substrate. Each crystal was relaxed beforehand in r²SCAN+rVV10 in VASP. The learned potential PET-MAD ranked its faces and endings, and with D3 chose the arrangement, and but for a ferromagnet set the film's thinning and inner displacements and each slab's far face, which DFT holds as they are. r²SCAN+rVV10 in our DFT code (PAW, 480 eV, dipole correction) relaxed up to 6 Å on each side of the interface, and the same atoms of each slab alone, for up to three pairs of endings. The values are those of the pair with the highest work of separation less what its two cuts cost in the potential. Band edges are those of the unstrained bulk crystals in HSE06, plus any spin–orbit shift from r²SCAN in VASP, lined up by the atoms' potentials in each slab's middle, and followed to the interface along any field there.", "check_against_measurements": {"summary": "The barriers were compared with published measurements on 249 pairs, whatever face was measured and with a pair's two barriers related by its measured gap, and were 0.45 eV off for electrons and 0.53 for holes (root mean square), with the largest misses on wide gaps. Their differences between two substrates under one metal beat predicting none, though for electrons only narrowly without the gaps of over 5 eV, but those between two metals on one substrate didn't: they were 0.44 eV off against 0.38, though 70% of those measured at 0.2 eV or more had the right sign. The works were compared with those of 62 pairs, mostly from liquid drops on ceramics or glass and then raised by 28% (the median by which the solid metals' calculated surface energies exceed their liquids' measured surface tensions), and were 0.76 J/m² too high on average, most of all on nitrides, SiC and diamond, and their differences were worse than predicting none (1.04 against 0.54 J/m²). The dipole is unchecked. Where two metals' barriers were calculated to differ by 0.65 eV or more, the measured difference was typically a third of that, so a ranking of metals is the calculation's, and may not hold in real contacts. The 25 electron barriers that were calculated at 0.6 eV or less, with 1.5 eV or more for holes, were 0.5 eV too low on average. About a fifth of the library was added after this comparison: most of its magnets, ordered alloys and semimetals, every crystal of over 24 atoms, and those with Pr, Nd or a noble gas. Eleven electron barriers with those metals, seven of them Cr's, were then 0.77 eV off, or 0.43 without Cr on BN, which was 2.2 eV too low. Three more were stopped unfinished.", "properties": {"electron barrier": {"bar": "missed, with an error in a change of substrate of 0.63 eV, against a bar of 0.40 and 1.31 for predicting no change", "least_change_taken_as_resolved": "0.65 eV"}, "hole barrier": {"bar": "missed, with an error in a change of substrate of 0.80 eV, against a bar of 0.40 and 1.71 for predicting no change", "least_change_taken_as_resolved": "0.8 eV"}}, "failed": {"a barrier's change between two metals on one substrate": "an error of 0.44 eV, against a bar of 0.40 and 0.38 for predicting no change", "work of separation": "an error in a change of 1.04 J/m², against a bar of 0.45 and 0.54 for predicting no change"}}, "known_limit": "Against measurements of liquid metals on crystals with a gap, this method's works of separation did worse than predicting no change. They are those of ideal, clean faces, and can be many times the measured ones, above all on diamond, SiC and nitrides. Our DFT code often warns that a k-mesh, which is shifted off Γ, lacks the crystal's symmetry. For 107 bulk crystals with that warning, the HSE06 gaps were within 0.1 eV of VASP's. Its effect on the slabs is untested.", "warnings": ["Nothing tests whether the two crystals would react, or whether this interface could be grown. Other faces, endings or oxygen contents can give very different values."], "caution": "Some of these results are doubtful; see the notes after them.", "substrate": {"formula": "InAs", "space_group": "F-43m", "lattice_lengths_A": [6.088, 6.088, 6.088], "face": "(110)", "cells_in_the_ending": 1, "outer_planes_before_relaxing": "InAs, InAs at 2.2 Å", "hse06_gap_eV": 0.29, "spin_orbit_coupling_included": true, "bare_ionisation_energy_eV": 5.13, "bare_electron_affinity_eV": 4.84}, "film": {"formula": "Ta2C", "space_group": "P-3m1", "lattice_lengths_A": [3.103, 3.103, 4.935], "face": "(01-11)", "cells_in_the_ending": 1, "outer_planes_before_relaxing": "TaC, Ta at 0.4 Å, TaC at 2.5 Å, Ta at 2.7 Å", "bare_work_function_eV": 4.54}, "fit": "6 cells of Ta₂C(01-11) on 4 of InAs(110), with [10-1-1] along [1-1-2], in 104.8 Å² and 178 atoms; the film is strained by +2.4% and −2.2% in the plane and +0.0% along its normal", "values": {"electron_barrier_eV": -0.4, "hole_barrier_eV": 0.69, "work_of_separation_J_per_m2": 1.9, "shortest_distance_across_A": 2.56, "interface_dipole_eV": 0.1}, "standard_errors": {"electron_barrier_eV": 0.4, "hole_barrier_eV": 0.4}, "definitions": {"electron_barrier_eV": "The substrate's conduction edge less the Fermi level.", "hole_barrier_eV": "The Fermi level less the substrate's valence edge.", "work_of_separation_J_per_m2": "The energy to part the interface into two relaxed slabs, with the film still strained.", "shortest_distance_across_A": "The shortest distance between an atom of the substrate and one of the film.", "interface_dipole_eV": "How far joining raises the film's levels against the substrate's, from where a common vacuum level puts them.", "standard_errors": "Rough allowances for tied endings, a field in a slab or charge in r²SCAN's bands. They aren't statistical, and leave out the method's own error."}, "search": ["the learned potential PET-MAD, with D3's dispersion, relaxed 32 placings, and has a work of separation of 1.95 J/m² for this one", "InAs ends, before relaxing and in one cell of its face, in InAs, InAs at 2.2 Å", "Ta₂C ends, before relaxing and in one cell of its face, in TaC, Ta at 0.4 Å, TaC at 2.5 Å, Ta at 2.7 Å"], "other_endings": [], "bonding": "shortest distance across 2.56 Å (Ta–As, the film's atom first); contacts within 1.17 times their covalent radii and 0.7 Å of both atoms' shortest: Ta–As 10.5 per nm² at 2.56–2.85 Å, Ta–In 9.5 per nm² at 2.80–3.33 Å", "structure": {"cell_A": [[4.305, 6.088, 0.0], [-12.914, 6.088, 0.0], [0.0, 0.0, 48.0]], "symbols": "In As In As In As In As In As In As In As In As In As In As In As In As In As In As In As In As In As In As In As In As In As In As In As In As In As In As In As In As In As In As In As In As In As In As In As In As In As In As In As In As In As In As In As In As Ta C Ta Ta C Ta Ta C Ta Ta C Ta Ta C Ta Ta C Ta Ta C Ta Ta C Ta Ta C Ta Ta C Ta Ta C Ta Ta C Ta Ta C Ta Ta C Ta Ta C Ta Ta C Ta Ta C Ta Ta C Ta Ta C Ta Ta C Ta Ta C Ta Ta C Ta Ta C Ta Ta C Ta Ta C Ta Ta C Ta Ta C Ta Ta C Ta Ta C Ta Ta C Ta", "substrate_atoms": 88, "positions_from_the_learned_potential_A": [[-8.61, 6.52, 7.95], [-6.45, 7.81, 7.22], [-6.45, 9.12, 9.53], [-8.6, 10.64, 9.65], [-8.61, 6.11, 11.8], [-6.45, 7.64, 11.74], [-6.46, 9.13, 13.92], [-8.61, 10.65, 13.92], [-8.61, 6.09, 16.07], [-6.46, 7.61, 16.07], [-6.46, 9.13, 18.22], [-8.61, 4.57, 18.22], [-8.61, 6.09, 20.38], [-6.46, 7.61, 20.38], [-6.46, 9.13, 22.53], [-8.61, 10.65, 22.53], [-8.66, 6.03, 24.69], [-6.52, 7.56, 24.66], [-6.26, 9.07, 26.73], [-8.43, 10.82, 27.14], [-10.47, 5.39, 28.81], [-5.68, 8.26, 29.31], [-4.3, 6.52, 7.95], [-2.15, 7.81, 7.22], [-2.14, 9.12, 9.53], [-8.6, 4.55, 9.65], [-4.3, 6.11, 11.8], [-2.15, 7.64, 11.74], [-2.15, 9.13, 13.92], [-8.61, 4.57, 13.92], [-4.3, 6.09, 16.07], [-2.15, 7.61, 16.07], [-6.46, 3.04, 18.22], [-4.3, 4.57, 18.22], [-4.3, 6.09, 20.38], [-2.15, 7.61, 20.38], [-2.15, 9.13, 22.53], [-8.61, 4.57, 22.53], [-4.34, 6.11, 24.6], [-2.23, 7.63, 24.69], [-2.32, 8.95, 26.99], [-8.58, 4.72, 26.96], [-4.66, 5.43, 28.84], [-2.27, 7.04, 28.83], [0.0, 0.43, 7.95], [-10.76, 7.81, 7.22], [-10.75, 9.12, 9.53], [0.01, 4.55, 9.65], [0.0, 0.02, 11.8], [-10.76, 7.64, 11.74], [2.15, 3.04, 13.92], [0.0, 4.57, 13.92], [-8.61, 12.18, 16.07], [-10.76, 7.61, 16.07], [2.15, 3.04, 18.22], [-8.61, 10.65, 18.22], [0.0, 0.0, 20.38], [-10.76, 7.61, 20.38], [2.15, 3.04, 22.53], [0.0, 4.57, 22.53], [-8.54, 12.14, 24.74], [-10.72, 7.65, 24.76], [-10.65, 9.3, 26.83], [0.03, 4.57, 26.64], [-0.92, 0.9, 28.58], [-11.19, 8.13, 29.23], [0.0, 6.52, 7.95], [-2.15, 1.72, 7.22], [-2.14, 3.03, 9.53], [-4.3, 4.55, 9.65], [0.0, 6.11, 11.8], [-2.15, 1.55, 11.74], [-2.15, 3.04, 13.92], [-4.3, 4.57, 13.92], [-0.0, 6.09, 16.07], [-2.15, 1.52, 16.07], [-2.15, 3.04, 18.22], [-0.0, 4.57, 18.22], [0.0, 6.09, 20.38], [-2.15, 1.52, 20.38], [-2.15, 3.04, 22.53], [-4.3, 4.57, 22.53], [-0.03, 6.19, 24.57], [-2.11, 1.48, 24.65], [-2.14, 2.97, 26.83], [-4.44, 4.36, 26.54], [0.17, 5.67, 28.95], [-3.85, 2.33, 29.25], [-0.37, 2.87, 40.74], [-9.3, 10.14, 40.78], [-10.37, 8.28, 40.48], [-9.16, 10.19, 38.47], [-10.27, 8.31, 38.36], [0.82, 3.38, 38.19], [-10.04, 8.36, 36.18], [1.04, 3.42, 35.99], [-0.07, 1.52, 35.81], [1.27, 3.45, 33.79], [0.14, 1.55, 33.63], [-8.86, 8.8, 33.5], [0.26, 1.59, 31.47], [3.53, 5.76, 31.18], [2.45, 3.91, 31.05], [-1.08, 5.91, 40.74], [-1.41, 1.01, 40.78], [1.82, 5.23, 40.48], [-1.27, 1.06, 38.47], [1.93, 5.27, 38.36], [0.1, 6.43, 38.19], [2.15, 5.31, 36.18], [0.32, 6.46, 35.99], [-0.79, 4.57, 35.81], [0.54, 6.52, 33.8], [-0.57, 4.61, 33.66], [3.33, 5.75, 33.47], [-0.44, 4.62, 31.58], [-1.48, 2.78, 31.3], [1.77, 6.98, 31.14], [-6.82, 5.91, 40.74], [-2.84, 7.1, 40.78], [-3.92, 5.23, 40.48], [-2.7, 7.15, 38.47], [-3.81, 5.27, 38.36], [-5.64, 6.43, 38.19], [-3.59, 5.31, 36.18], [-5.42, 6.46, 35.99], [-6.53, 4.57, 35.81], [-5.2, 6.51, 33.79], [-6.32, 4.61, 33.62], [-2.41, 5.78, 33.51], [-6.18, 4.66, 31.51], [-2.92, 8.93, 31.26], [-3.93, 7.03, 31.04], [-1.8, 8.96, 40.74], [-2.12, 4.05, 40.78], [-3.2, 2.19, 40.48], [-1.99, 4.11, 38.47], [-3.09, 2.22, 38.36], [-4.92, 3.38, 38.19], [-2.87, 2.27, 36.18], [-4.7, 3.42, 35.99], [-1.51, 7.61, 35.81], [-4.49, 3.45, 33.79], [-1.3, 7.66, 33.61], [-1.69, 2.7, 33.53], [-1.17, 7.67, 31.37], [-2.21, 5.75, 31.33], [-3.26, 3.92, 31.19], [-7.54, 8.96, 40.74], [-7.86, 4.05, 40.78], [-4.63, 8.28, 40.48], [-7.72, 4.11, 38.47], [-4.53, 8.31, 38.36], [-6.36, 9.47, 38.19], [-4.3, 8.36, 36.18], [-6.14, 9.5, 35.99], [-7.25, 7.61, 35.81], [-5.91, 9.54, 33.78], [-7.04, 7.65, 33.64], [-3.12, 8.8, 33.48], [-6.94, 7.66, 31.47], [-7.97, 5.79, 31.21], [-4.71, 10.01, 31.1], [-8.26, 12.0, 40.74], [-8.58, 7.1, 40.78], [-9.66, 5.23, 40.48], [-8.44, 7.15, 38.47], [-9.55, 5.27, 38.36], [-11.38, 6.43, 38.19], [-9.33, 5.31, 36.18], [-11.16, 6.46, 35.99], [-7.97, 10.66, 35.81], [-10.94, 6.5, 33.8], [-7.75, 10.69, 33.62], [-8.15, 5.76, 33.5], [-7.62, 10.71, 31.5], [-8.69, 8.86, 31.25], [-9.73, 6.98, 31.17]], "relaxed_positions_A": [[-8.61, 6.52, 7.95], [-6.45, 7.81, 7.22], [-6.45, 9.12, 9.53], [-8.6, 10.64, 9.65], [-8.61, 6.11, 11.8], [-6.45, 7.64, 11.74], [-6.46, 9.13, 13.92], [-8.61, 10.65, 13.92], [-8.61, 6.09, 16.07], [-6.46, 7.61, 16.07], [-6.46, 9.13, 18.22], [-8.61, 4.57, 18.22], [-8.61, 6.09, 20.38], [-6.46, 7.61, 20.38], [-6.46, 9.13, 22.53], [-8.61, 10.65, 22.53], [-8.64, 6.05, 24.69], [-6.5, 7.58, 24.66], [-6.34, 9.11, 26.76], [-8.44, 10.86, 27.18], [-10.26, 5.5, 28.82], [-5.73, 8.33, 29.35], [-4.3, 6.52, 7.95], [-2.15, 7.81, 7.22], [-2.14, 9.12, 9.53], [-8.6, 4.55, 9.65], [-4.3, 6.11, 11.8], [-2.15, 7.64, 11.74], [-2.15, 9.13, 13.92], [-8.61, 4.57, 13.92], [-4.3, 6.09, 16.07], [-2.15, 7.61, 16.07], [-6.46, 3.04, 18.22], [-4.3, 4.57, 18.22], [-4.3, 6.09, 20.38], [-2.15, 7.61, 20.38], [-2.15, 9.13, 22.53], [-8.61, 4.57, 22.53], [-4.33, 6.09, 24.64], [-2.21, 7.61, 24.67], [-2.29, 8.89, 26.99], [-8.56, 4.67, 26.91], [-4.53, 5.37, 28.86], [-2.24, 7.0, 28.85], [0.0, 0.43, 7.95], [-10.76, 7.81, 7.22], [-10.75, 9.12, 9.53], [0.01, 4.55, 9.65], [0.0, 0.02, 11.8], [-10.76, 7.64, 11.74], [2.15, 3.04, 13.92], [0.0, 4.57, 13.92], [-8.61, 12.18, 16.07], [-10.76, 7.61, 16.07], [2.15, 3.04, 18.22], [-8.61, 10.65, 18.22], [0.0, 0.0, 20.38], [-10.76, 7.61, 20.38], [2.15, 3.04, 22.53], [0.0, 4.57, 22.53], [-8.54, 12.13, 24.77], [-10.72, 7.65, 24.75], [-10.62, 9.3, 26.84], [0.08, 4.61, 26.64], [-1.0, 1.04, 28.63], [-11.23, 8.14, 29.27], [0.0, 6.52, 7.95], [-2.15, 1.72, 7.22], [-2.14, 3.03, 9.53], [-4.3, 4.55, 9.65], [0.0, 6.11, 11.8], [-2.15, 1.55, 11.74], [-2.15, 3.04, 13.92], [-4.3, 4.57, 13.92], [0.0, 6.09, 16.07], [-2.15, 1.52, 16.07], [-2.15, 3.04, 18.22], [0.0, 4.57, 18.22], [0.0, 6.09, 20.38], [-2.15, 1.52, 20.38], [-2.15, 3.04, 22.53], [-4.3, 4.57, 22.53], [0.02, 6.21, 24.58], [-2.08, 1.51, 24.62], [-2.06, 2.97, 26.82], [-4.41, 4.31, 26.55], [0.3, 5.65, 28.99], [-3.92, 2.33, 29.3], [-0.4, 2.83, 40.77], [-9.33, 10.1, 40.82], [-10.41, 8.23, 40.52], [-9.19, 10.15, 38.51], [-10.3, 8.27, 38.4], [0.78, 3.34, 38.22], [-10.07, 8.31, 36.21], [1.01, 3.37, 36.03], [-0.11, 1.48, 35.84], [1.25, 3.41, 33.84], [0.11, 1.52, 33.67], [-8.9, 8.76, 33.52], [0.25, 1.55, 31.51], [3.53, 5.73, 31.24], [2.42, 3.9, 31.11], [-1.11, 5.87, 40.77], [-1.44, 0.97, 40.82], [1.79, 5.19, 40.52], [-1.3, 1.02, 38.51], [1.9, 5.22, 38.4], [0.07, 6.38, 38.22], [2.12, 5.27, 36.21], [0.29, 6.42, 36.03], [-0.82, 4.52, 35.84], [0.52, 6.48, 33.84], [-0.61, 4.57, 33.69], [3.29, 5.71, 33.51], [-0.45, 4.59, 31.6], [-1.5, 2.76, 31.34], [1.74, 6.94, 31.17], [-6.85, 5.87, 40.77], [-2.87, 7.05, 40.82], [-3.95, 5.19, 40.52], [-2.73, 7.11, 38.51], [-3.84, 5.22, 38.4], [-5.67, 6.38, 38.22], [-3.62, 5.27, 36.21], [-5.45, 6.42, 36.03], [-6.56, 4.52, 35.84], [-5.21, 6.48, 33.83], [-6.35, 4.57, 33.67], [-2.45, 5.75, 33.53], [-6.18, 4.64, 31.56], [-2.94, 8.9, 31.32], [-3.99, 7.02, 31.06], [-1.83, 8.91, 40.77], [-2.16, 4.01, 40.82], [-3.23, 2.15, 40.52], [-2.02, 4.06, 38.51], [-3.12, 2.18, 38.4], [-4.96, 3.34, 38.22], [-2.9, 2.22, 36.21], [-4.73, 3.37, 36.03], [-1.54, 7.57, 35.84], [-4.51, 3.4, 33.84], [-1.32, 7.62, 33.64], [-1.73, 2.66, 33.55], [-1.18, 7.64, 31.42], [-2.24, 5.74, 31.36], [-3.31, 3.91, 31.23], [-7.57, 8.91, 40.77], [-7.9, 4.01, 40.82], [-4.67, 8.23, 40.52], [-7.76, 4.06, 38.51], [-4.56, 8.27, 38.4], [-6.39, 9.43, 38.22], [-4.33, 8.31, 36.21], [-6.17, 9.46, 36.03], [-7.28, 7.57, 35.84], [-5.93, 9.5, 33.83], [-7.06, 7.62, 33.67], [-3.16, 8.77, 33.5], [-6.95, 7.63, 31.51], [-7.97, 5.79, 31.24], [-4.73, 10.01, 31.11], [-8.29, 11.96, 40.77], [-8.61, 7.05, 40.82], [-9.69, 5.19, 40.52], [-8.47, 7.11, 38.51], [-9.58, 5.22, 38.4], [-11.41, 6.38, 38.22], [-9.36, 5.27, 36.21], [-11.19, 6.42, 36.03], [-8.0, 10.61, 35.84], [-10.97, 6.47, 33.85], [-7.79, 10.66, 33.67], [-8.19, 5.72, 33.53], [-7.63, 10.69, 31.56], [-8.7, 8.84, 31.29], [-9.77, 6.95, 31.22]], "largest_force_eV_per_A": 0.067}, "notes_on_the_results": {"warnings": ["r²SCAN all but closes InAs's gap, so its edges are less sure.", "The Fermi level has reached r²SCAN's own conduction band, whose carriers hold it back, so the barriers are less sure. The edges are read just behind the relaxed atoms.", "A negative barrier's size isn't reliable, since the edges were corrected after the charge had settled, and the k-mesh misses the band's extremum. It means that there is little or no barrier, and that the other is about the gap.", "The interface has rearranged, moving an atom of As in InAs by 2.0 Å. The work includes that, and another search could end elsewhere."]}, "run_times": ["structure search with the learned potential PET-MAD and D3 (178 atoms): 243 s on 16 vCPUs (AMD EPYC).", "r²SCAN+rVV10 potentials and edges of a bulk crystal in our DFT code (2 atoms): 4 s on 16 vCPUs (AMD EPYC).", "HSE06 band edges of a bulk crystal in our DFT code (2 atoms): 6 s on 16 vCPUs (AMD EPYC).", "r²SCAN+rVV10 relaxation of a slab in our DFT code, 3 runs (88 to 178 atoms): 58 to 671 s each on 16 vCPUs (AMD EPYC).", "r²SCAN+rVV10 single point of a slab in our DFT code, 3 runs (88 to 178 atoms): 19 to 319 s each on 16 vCPUs (AMD EPYC, Intel Xeon)."]}